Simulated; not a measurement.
{"formula": "TlGd(CO3)2", "space_group": "C2/c", "property": "orbital make-up of the electronic states", "method": {"name": "r²SCAN, with Löwdin's projections of the states", "program": "our DFT code", "known_error": "In our tests on 61 crystals, our DFT code and VASP agreed within 0.05 eV on a centre and 1 point on a share nine times in ten, but another choice of orbitals often changes a share by 10 to 60% of itself, and typically moves a centre by 0.1 eV, or by 0.3 for an early metal's d and 0.7 for a metal's p."}, "notes": ["Our DFT code projects the states on free atoms' orbitals, made orthogonal by Löwdin's method, and our own script averages over energy, so counts and shares are approximate.", "A shell's centre is the mean energy of the middle 80% of its filled states, over all its element's atoms, and its marks are the means around their 10% and 90% points. Its count includes its share of the bonds, so a formally empty shell has one too.", "What a shell has below the lowest energy that is counted, as in the 2s bands of N, O and F, is left out, so its count can be short.", "r²SCAN puts Gd's filled 4f states about 3 eV too high, and its empty ones too low.", "Energies are from the valence-band top, and states are counted down to −12 eV, or −17 for Tl 6s. A shell may have gaps between its marks, so its centre is a mean and needn't be a level. Weight in a distant band can pull a mark far out, and the centre too.", "The shares of the highest filled and the lowest empty state are means over any states that are degenerate with them. Those within 0.3 eV can differ, since a flatter band nearby can outweigh that state.", "The rest of the states lies in shells that aren't named, such as most elements' outer s, or in no orbital, as between the atoms. Most metals' empty p shells aren't projected on, so their neighbours' counts and shares take in part of that weight.", "The d shell of Gd is wide enough to take in part of the neighbours' states, so its weight in the filled states can be too high.", "These states are calculated without spin–orbit coupling, which would split Gd 4f and Tl 6p.", "The remaining notes are on the crystal's structure and ground state.", "The gap in r²SCAN is typically 20 to 30% too narrow, by our tests.", "With spin–orbit coupling a gap in r²SCAN is usually too narrow, so it needn't be nearer the real one than the gap without.", "r²SCAN can choose the wrong magnetic order, or give one to a crystal that really has none."], "caution": "The crystal's structure or ground state is in some doubt; see the notes after the results.", "structure": {"cell": {"a": 8.849, "b": 9.452, "c": 7.11, "beta": 111.29}, "sites": [["Tl", "4e", 0, 0.1092, 0.25], ["Gd", "4e", 0, 0.5992, 0.25], ["C", "8f", 0.2273, 0.3779, 0.2519], ["O", "8f", 0.0854, 0.3812, 0.1062], ["O", "8f", 0.1719, 0.22, 0.7342], ["O", "8f", 0.2433, 0.0211, 0.6186]], "relaxed_in": "r²SCAN", "starting_structure": "a guess, made by putting other elements into another crystal's structure, and relaxing or resizing it with learned potentials"}, "values": {"filled_shells": {"Tl 6s": {"electrons_per_atom": 1.9, "centre_eV": -2.37, "lower_mark_eV": -4.6, "upper_mark_eV": -0.3}, "Tl 6p": {"electrons_per_atom": 0.4, "centre_eV": -3.3, "lower_mark_eV": -7.1, "upper_mark_eV": -1.3}, "Gd 5d": {"electrons_per_atom": 1.1, "centre_eV": -4.13, "lower_mark_eV": -7.7, "upper_mark_eV": -1.0}, "Gd 4f": {"electrons_per_atom": 7.1, "centre_eV": -2.88, "lower_mark_eV": -3.0, "upper_mark_eV": -2.4}, "C 2p": {"electrons_per_atom": 1.4, "centre_eV": -6.11, "lower_mark_eV": -6.7, "upper_mark_eV": -5.3}, "O 2p": {"electrons_per_atom": 4.7, "centre_eV": -3.21, "lower_mark_eV": -7.1, "upper_mark_eV": -0.7}}, "shares_within_0.3_eV_of_the_valence_band_top_percent": {"O 2p": 79, "Tl 6s": 16, "Gd 5d": 2, "Gd 4f": 1, "the rest": 2}, "shares_within_0.3_eV_of_the_conduction_band_bottom_percent": {"Gd 4f": 97, "O 2p": 1, "C 2p": 1, "Gd 5d": 1, "the rest": 1}, "shares_of_the_highest_filled_state_percent": {"O 2p": 73, "Tl 6s": 23, "Gd 5d": 2, "Gd 4f": 1, "the rest": 1}, "shares_of_the_lowest_empty_state_percent": {"Gd 4f": 97, "C 2p": 2, "O 2p": 1, "the rest": 1}}, "ground_state": {"method": "r²SCAN", "program": "our DFT code", "energy_above_hull_meV_per_atom": 0, "magnetic_order": "antiferromagnetic", "kind_of_order_is_decided_in_this_method": false}, "notes_on_the_results": {"notes": ["The remaining notes are on the crystal's structure and ground state.", "The magnetic order is undecided, since the lowest states are too close to rank with confidence."]}, "run_times": {"this_property": ["Our DFT code, r²SCAN single point with density of states (20 atoms, 4×4×4 k-mesh, 9×9×9 k-mesh for the density of states, spin-polarised): 3.8 min on 16 vCPUs (Intel Xeon)."]}}